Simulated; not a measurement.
{"material": "amorphous Al₇₁Si₂₀Ti₉ oxide", "family": "silicate, aluminate and oxynitride glasses", "design": {"Al": 71, "Mg": 0, "Sr": 0, "La": 0, "Y": 0, "Sc": 0, "Ta": 0, "Ti": 9, "nitrogen": 0}, "nominal_atomic_percent": {"Al": 26.84, "Si": 7.56, "Ti": 3.4, "O": 62.19}, "method": "One small cell of this glass, which a learned potential quenched from the melt. r²SCAN in the DFT code relaxed the atoms without spin, in a cell whose volume the potential had set, and HSE06 was run on the result. A gap lies between a cell's highest filled and lowest empty levels at Γ, so tail and defect states count. The formation energy is from the elements' crystals and O₂ and N₂ molecules, with no correction. The quench is many orders of magnitude faster than any real melt's, and the glass has no hydrogen or pores, so a deposited film may be denser or lighter. This composition may crystallise or unmix when it is really melted.", "check_against_measurements": "None of these values has been checked against measurements.", "atoms_in_the_cell": {"Al": 22, "O": 51, "Si": 6, "Ti": 3}, "shows_crystalline_order": false, "formation_energy_ev_per_atom": -3.079, "r2scan_gap_ev": 3.218, "hse06_gap_ev": 4.636, "relaxation": {"converged": true, "steps": 7, "energy_change_ev": -0.099, "largest_force_left_ev_per_angstrom": 0.066}, "structure_from_the_learned_potential": {"cubic_cell_side_angstrom": 10.006, "positions_angstrom": {"Al": [[9.941, 9.754, 8.805], [2.364, 9.113, 3.605], [6.44, 2.537, 4.849], [2.855, 1.508, 5.461], [2.268, 8.897, 6.538], [7.949, 3.494, 0.067], [7.299, 1.222, 7.946], [6.794, 8.641, 7.588], [4.063, 2.617, 3.284], [4.068, 0.036, 1.178], [5.282, 3.953, 8.525], [8.694, 1.681, 2.794], [7.228, 6.143, 8.369], [1.032, 0.58, 1.227], [6.022, 2.577, 1.552], [8.015, 3.575, 6.868], [5.092, 7.571, 4.849], [7.253, 9.621, 4.61], [1.53, 3.4, 2.947], [4.792, 5.134, 2.51], [0.954, 6.62, 4.135], [1.189, 7.635, 1.096]], "O": [[1.378, 7.537, 5.557], [6.259, 8.633, 5.833], [4.617, 2.466, 7.986], [8.794, 9.174, 5.283], [2.443, 2.153, 3.802], [0.985, 4.975, 3.638], [7.841, 5.388, 9.839], [1.63, 2.468, 1.305], [1.41, 7.751, 2.885], [6.009, 7.416, 8.636], [2.136, 5.237, 6.74], [9.715, 4.095, 6.768], [2.677, 7.185, 0.302], [5.505, 6.628, 3.251], [1.905, 2.618, 6.376], [8.226, 9.765, 8.254], [4.981, 5.808, 0.901], [0.676, 9.001, 7.42], [3.396, 0.374, 6.933], [4.993, 8.5, 1.15], [9.701, 2.988, 3.429], [4.519, 6.18, 5.762], [9.906, 6.531, 1.01], [4.744, 1.475, 1.969], [9.263, 6.451, 4.767], [0.617, 9.061, 0.259], [8.089, 2.647, 8.537], [3.706, 0.449, 9.557], [9.789, 0.466, 2.387], [4.691, 2.123, 4.905], [7.374, 7.382, 1.347], [1.566, 3.66, 8.738], [7.148, 1.996, 6.405], [7.704, 2.243, 1.422], [2.525, 9.886, 1.991], [3.224, 7.647, 7.5], [6.031, 3.465, 0.056], [1.959, 9.987, 5.07], [6.535, 8.905, 3.248], [0.466, 1.327, 9.486], [4.208, 5.392, 8.353], [7.582, 3.974, 5.064], [3.324, 4.187, 2.677], [6.706, 4.646, 7.605], [9.619, 3.749, 0.47], [3.86, 8.525, 4.183], [8.187, 7.266, 7.394], [5.727, 3.613, 2.979], [8.159, 5.146, 2.477], [5.845, 0.195, 8.085], [7.364, 1.29, 3.95]], "Si": [[6.085, 7.822, 2.191], [3.488, 6.111, 6.998], [0.817, 2.89, 9.922], [4.327, 0.897, 8.16], [8.403, 6.14, 1.206], [1.299, 3.872, 7.117]], "Ti": [[4.327, 6.947, 9.724], [9.543, 7.881, 6.169], [8.986, 4.658, 4.022]]}}, "structure_relaxed_by_dft": {"cubic_cell_side_angstrom": 10.006, "positions_angstrom": {"Al": [[9.966, 9.747, 8.793], [2.361, 9.109, 3.607], [6.446, 2.542, 4.855], [2.792, 1.503, 5.469], [2.267, 8.879, 6.518], [7.955, 3.49, 0.066], [7.306, 1.22, 7.948], [6.805, 8.634, 7.6], [4.058, 2.644, 3.317], [4.066, 0.052, 1.191], [5.27, 3.951, 8.519], [8.699, 1.676, 2.79], [7.224, 6.142, 8.339], [1.032, 0.584, 1.22], [6.017, 2.584, 1.559], [8.034, 3.565, 6.878], [5.087, 7.566, 4.871], [7.272, 9.614, 4.614], [1.518, 3.405, 2.952], [4.797, 5.144, 2.533], [0.954, 6.616, 4.131], [1.192, 7.628, 1.099]], "O": [[1.375, 7.525, 5.553], [6.269, 8.642, 5.829], [4.602, 2.47, 7.972], [8.827, 9.177, 5.276], [2.44, 2.163, 3.811], [0.955, 4.967, 3.652], [7.835, 5.39, 9.824], [1.625, 2.475, 1.306], [1.426, 7.741, 2.881], [6.016, 7.411, 8.636], [2.18, 5.194, 6.72], [9.712, 4.138, 6.832], [2.689, 7.16, 0.315], [5.519, 6.65, 3.249], [1.822, 2.593, 6.386], [8.236, 9.764, 8.255], [4.981, 5.801, 0.906], [0.674, 8.965, 7.408], [3.38, 0.371, 6.928], [4.983, 8.5, 1.164], [9.683, 3.02, 3.393], [4.532, 6.159, 5.769], [9.901, 6.524, 1.005], [4.737, 1.488, 1.99], [9.264, 6.462, 4.741], [0.632, 9.054, 0.257], [8.096, 2.637, 8.542], [3.722, 0.443, 9.557], [9.789, 0.466, 2.377], [4.696, 2.145, 4.916], [7.384, 7.396, 1.345], [1.601, 3.659, 8.748], [7.156, 1.996, 6.409], [7.698, 2.236, 1.415], [2.525, 9.889, 1.994], [3.228, 7.638, 7.48], [6.026, 3.464, 0.051], [1.922, 9.979, 5.065], [6.55, 8.946, 3.228], [0.48, 1.325, 9.489], [4.204, 5.399, 8.368], [7.605, 3.974, 5.069], [3.32, 4.217, 2.714], [6.699, 4.635, 7.594], [9.624, 3.742, 0.45], [3.848, 8.513, 4.217], [8.189, 7.26, 7.364], [5.716, 3.618, 2.985], [8.126, 5.14, 2.44], [5.844, 0.198, 8.066], [7.382, 1.292, 3.961]], "Si": [[6.096, 7.849, 2.196], [3.493, 6.105, 7.004], [0.829, 2.89, 9.922], [4.32, 0.895, 8.143], [8.395, 6.143, 1.183], [1.297, 3.873, 7.142]], "Ti": [[4.319, 6.938, 9.747], [9.551, 7.868, 6.16], [8.968, 4.676, 3.987]]}}, "run_times": ["a learned potential's quench at 7 K/ps in LAMMPS, 4 melts to a run, 4 runs (402 atoms): 3,470 to 3,536 s each on 4 vCPUs (AMD EPYC).", "a learned potential's quench of 6 small cells in LAMMPS (82 atoms): 202 s on 4 vCPUs (AMD EPYC).", "r²SCAN relaxation, 6 runs (82 atoms): 18 to 73 s each on 16 vCPUs (AMD EPYC, Intel Xeon).", "r²SCAN single point, 6 runs (82 atoms): 6 to 11 s each on 16 vCPUs (AMD EPYC, Intel Xeon).", "HSE06 single point, 6 runs (82 atoms): 11 to 30 s each on 16 vCPUs (AMD EPYC, Intel Xeon)."]}